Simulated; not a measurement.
{"formula": "Ba2SiS8O28", "space_group": "P2_1/c", "property": "effective masses", "method": {"name": "r²SCAN without spin–orbit coupling or phonons, as the bare bands' conductivity masses, averaged over each edge's carriers at 300 K", "program": "The DFT code and BoltzTraP2 26.3.1", "known_error": "We have no test on bands as narrow as its holes', whose masses depend strongly on the functional, and whose real carriers often hop as small polarons, while in our tests the electrons' masses of 12 semiconductors were 8% off HSE06's."}, "notes": ["A carrier's mass is the harmonic mean over directions.", "The distance to the next band is the least at one k-point, among the states within 0.1 eV of the edge.", "A density-of-states mass gives the effective density of states at 300 K, and can lie under the conductivity mass where a band isn't parabolic.", "Values are capped at 50 mₑ. A heavier mass is only rough, and the interpolation's noise can make it far too light.", "The remaining notes are on the crystal's structure and ground state.", "The gap in r²SCAN is typically 20 to 30% too narrow, by our tests."], "structure": {"cell": {"a": 7.335, "b": 13.597, "c": 13.617, "beta": 114.26}, "sites": [["Ba", "4e", 0.3476, 0.1396, 0.659], ["Si", "2a", 0, 0, 0], ["S", "4e", 0.1222, 0.7082, 0.5812], ["S", "4e", 0.19, 0.5323, 0.892], ["S", "4e", 0.2565, 0.0753, 0.2231], ["S", "4e", 0.2594, 0.1413, 0.9406], ["O", "4e", 0.0217, 0.0497, 0.6573], ["O", "4e", 0.0385, 0.7129, 0.0074], ["O", "4e", 0.0359, 0.1812, 0.8655], ["O", "4e", 0.0812, 0.0188, 0.1404], ["O", "4e", 0.1284, 0.6146, 0.5232], ["O", "4e", 0.2103, 0.0726, 0.3253], ["O", "4e", 0.2188, 0.0562, 0.0004], ["O", "4e", 0.2439, 0.1776, 0.1963], ["O", "4e", 0.2678, 0.0055, 0.4999], ["O", "4e", 0.3103, 0.6049, 0.8695], ["O", "4e", 0.3053, 0.7238, 0.6725], ["O", "4e", 0.3345, 0.1087, 0.8652], ["O", "4e", 0.3657, 0.2172, 0.0141], ["O", "4e", 0.4409, 0.0262, 0.243]], "relaxed_in": "r²SCAN", "starting_structure": "a guess, made by putting other elements into another crystal's structure, and relaxing or resizing it with learned potentials"}, "values": {"electron_mass_mₑ": 0.81, "electron_masses_by_direction_mₑ": {"at 16° from [10−1]": 0.78, "across that direction": 0.82}, "electron_density_of_states_mass_mₑ": 0.78, "effective_density_of_conduction_states_at_300_K_per_cm3": 1.7e+19, "conduction_bottom_at": "Γ", "distance_to_the_next_conduction_band_eV": 0.28, "hole_mass_mₑ": 20, "hole_masses_by_direction_mₑ": {"along a": 6.8, "normal to the ab plane": "over 50", "along b": "over 50"}, "hole_density_of_states_mass_mₑ": 14, "effective_density_of_valence_states_at_300_K_per_cm3": 1.3e+21, "valence_top_at": "Γ", "distance_to_the_next_valence_band_eV": 0.0}, "ground_state": {"method": "r²SCAN", "program": "dft", "energy_above_hull_meV_per_atom": 0, "magnetic_order": "none"}, "notes_on_the_results": {"notes": ["Holes, whose edge lies at Γ: 6.76 mₑ along a, 5000 normal to the ab plane and 7300 along b, with a harmonic mean of 20.2. Their density-of-states mass, with all bands and valleys, is 14.0 mₑ. Two bands meet at the edge, to within 5 meV."]}, "run_times": {"this_property": ["r²SCAN single point with band energies, 7 runs (78 atoms, 12 k-points): from 16 s (bands at 1 k-point) to 8.8 min (bands at 320 k-points) on 16 vCPUs, summing to 26 min.", "BoltzTraP2, band interpolation and Boltzmann transport (78 atoms, 6 bands, 508 irreducible k-points): 7 s on 4 vCPUs (AMD EPYC).", "Together these used 6.8 vCPU-hours."]}}